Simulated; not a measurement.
{"series": "Thermal ALD on ε-TaN(10-11) with H2 and then NH3", "what_changes": "the metal's precursor", "about": "These values are gathered from the members' own records, and the series may have further members that aren't given here. A pair of members is compared in the methods that have both. The methods disagree on it if two put it in opposite orders, each by more than any stated margin, and it's otherwise too close to tell if one is within that margin. Signs are counted likewise. A percentage is null where the mean size is within the margin. Agreement between methods doesn't show that they're right.", "quantities": [{"quantity": "the lowest temperature at which the film grows, limited or not, in K"}, {"quantity": "the lowest temperature at which the precursor by itself goes on depositing its metal, or a carbide, nitride, oxide or phosphide of it, in K", "methods_and_checks": ["Our own mean-field simulations of thermal ALD on one face of the film, every 25 °C from 50 to 650 °C, with rate constants from plane-wave DFT: rev-vdW-DF2's structures and vibrations, and each functional's single points. Doses are 10 Pa of the precursor for 2 s and 100 Pa of each co-reactant for 10 s. optB88-vdW is close kin to rev-vdW-DF2, and RPBE has no dispersion, which can give a molecule a false barrier to landing. The model has only the film's own surface and buries free carbon only where a quantity says so, so it can miss the decomposition that ends a real window. It assumes that by-products never return, so that an uphill cycle can run, that a dose of Si or B limits itself, and that just one layer of a compound film can react in a cycle, and mixes freely. It also assumes that H and a co-reactant's own species don't crowd the precursor's, though in DFT's layers they do. Many windows rest on that, so a note gives rev-vdW-DF2's value with shared crowding where it differs. Each cycle has its own list of steps, whose choice can change a carbon-bearing precursor's growth hundreds of times, and decide whether there is any. A full layer can jam, since a step's products need their whole size in it, which can give a false lack of growth. Growth can be very sensitive to those sizes: making one residue 7% smaller cut one cycle's a hundredfold, and giving fragments that differ only in H their own sizes, in place of one, moved some onsets by over 200 K, in several functionals alike. Growth counts as the film's where it's near its composition, the precursor doesn't go on depositing with its residues, and no one foreign solid stays favoured, with over one atom a nm² of its foreign elements on the face, through all the doses (in unlimited growth, the precursor's) of the last cycle, or of most of the last ones where they swing. One usually is after some dose, so a real film may be impure. Growth doesn't count as self-limited where a longer dose of the precursor, or of a co-reactant with Al or Zn, was found to raise the deposit steeply, to several layers. All four functionals put every checked deposition from a halide, a carbonyl or RuO4 too far uphill, by about half of its enthalpy's mean size, so a lack of growth, or etching, may be false even where they agree. This model missed our pass mark against published processes (70% of each outcome right, and temperatures within 50 K, better than guessing their median and 75% in order). So did an earlier version, whose cases guided its changes. It ran at its own doses, on flat faces, and is fitted to no case, but wasn't built blind to any. Growth counted, self-limited or not, at any temperature that the paper tried, unless one foreign solid stayed favoured. The figures are rev-vdW-DF2's. Its new cases are too few for a pass. Of 6 processes that grew the metal, it grew it in 3, but all of those are just old cases with one more dose. In 6 that grew an oxide or a nitride, it grew no metal, but nothing else either. For 7 precursors, its temperatures of decomposition were a mean 219 K from the published ones (42% of the absolute temperature; +162 K with its sign), or 120 K (23%; +40 K) if their carbon can become graphite, against 85 K for guessing their median. Many of the published ones are only upper bounds, and one is disputed. On the old cases, which are no test of the changes, it grew the metal in 19 of the 24 that did (RPBE in 4, and rev-vdW-DF2 in 2 if every adsorbate crowds every other), and wrongly in 3 of the 11 that didn't. It was off by 78 K (16%; +58 K) in 18 lowest reported temperatures of growth, against 47 K for guessing, and by 267 K (50%; +255 K) in 8 of decomposition, or 126 K (24%; +37 K) with graphite, against 86 K. Temperatures outside 50 to 650 °C count as those ends, and without graphite 9 of the 15 precursors didn't decompose below 650 °C. Most of the processes that grew the metal burn the ligands of Ru, Rh or Ir, and none confirms the model's growth from a chloride, or of a silicide or an aluminide. The model also missed our pass mark on published processes for Co, Cu, Ni, Pt, W and four nitrides, with no silicide or aluminide among them. They were listed beforehand, but the model was then changed after runs on closely related cycles, and a few weren't calculated. In rev-vdW-DF2 it grew the metal in 13 of 15 that did (7 if every adsorbate crowds every other, and 4 in RPBE), though two of those were only a Cu precursor's own decomposition. The count stayed at 13 until more of nitrogen's steps were added, which made it 14, but that came after these results had been seen, so the gain is no test. It grew the metal in just 2 of 12 more that had been set aside as poorer tests. It grew a conducting nitride in 2 of 10 that did, and only from 450 °C. Of 28 that gave an oxide, another nitride or nothing, it wrongly grew the conductor in 11 (4 with that crowding), and nothing in 14. With O₂ or O₃ as the only co-reactant, all 12 processes of Co, Cu, Ni and W really gave oxides, but it gave the metal in 7. It was off by a mean 122 K (23% of the absolute temperature; +89 K with its sign) in 11 lowest reported temperatures of growth, most of all on the nitrides, against 79 K for guessing their median. In 11 temperatures of decomposition, many only bounds and none on Cu or Ni, it was off by 264 K (51%; +264 K), or 135 K (26%; +84 K) with graphite, against 66 K. Those figures count as 650 °C the 2 that didn't grow below that, and the 7 that didn't decompose (1 with graphite)."], "members": [{"member": "Ta((CH3)3CN)(N(CH3)2)3", "note": "No temperature can be given in rev-vdW-DF2, r²SCAN+rVV10, optB88-vdW and RPBE. On a nitride the model has only some of the states through which a real cycle may run, and the metal has to lose its halogens and organic ligands before it joins the film. That can decide the outcome, so a lack of growth may be false. The precursor's carbon has no sink in the model's main runs, so any that stays shuts the face, and limits the growth by assumption. A lack of deposition by the precursor alone, or a window's upper end, is therefore no sign that it's stable. In the other limit, if its carbon can also become graphite with no barrier, which may be too easy, the precursor alone first goes on depositing at 275 °C in rev-vdW-DF2. Only bare C atoms and chains become graphite, so any other fragments can jam the face, and delay that by over 100 K."}, {"member": "Ta(CH3)3Cl2", "note": "No temperature can be given in RPBE. With shared crowding, 623 K. On a nitride the model has only some of the states through which a real cycle may run, and the metal has to lose its halogens and organic ligands before it joins the film. That can decide the outcome, so a lack of growth may be false. Any metal from the precursor by itself grows at this compound face's rates, though it would soon cover the face, so such growth may be false. The precursor's carbon has no sink in the model's main runs, so any that stays shuts the face, and limits the growth by assumption. A lack of deposition by the precursor alone, or a window's upper end, is therefore no sign that it's stable. In the other limit, if its carbon can also become graphite with no barrier, which may be too easy, the precursor alone first goes on depositing at 300 °C in rev-vdW-DF2. Only bare C atoms and chains become graphite, so any other fragments can jam the face, and delay that by over 100 K.", "rev-vdW-DF2": 598.0, "r²SCAN+rVV10": 648.0, "optB88-vdW": 598.0}, {"member": "Ta(CH3O)5", "note": "With shared crowding, 648 K. On a nitride the model has only some of the states through which a real cycle may run, and the metal has to lose its halogens and organic ligands before it joins the film. That can decide the outcome, so a lack of growth may be false. Any metal from the precursor by itself grows at this compound face's rates, though it would soon cover the face, so such growth may be false. The precursor's carbon has no sink in the model's main runs, so any that stays shuts the face, and limits the growth by assumption. A lack of deposition by the precursor alone, or a window's upper end, is therefore no sign that it's stable. In the other limit, if its carbon can also become graphite with no barrier, which may be too easy, the precursor alone first goes on depositing at 250 °C in rev-vdW-DF2. Only bare C atoms and chains become graphite, so any other fragments can jam the face, and delay that by over 100 K.", "rev-vdW-DF2": 523.0, "r²SCAN+rVV10": 548.0, "optB88-vdW": 523.0, "RPBE": 523.0}, {"member": "Ta(N(CH3)2)5", "note": "No temperature can be given in rev-vdW-DF2, r²SCAN+rVV10, optB88-vdW and RPBE. On a nitride the model has only some of the states through which a real cycle may run, and the metal has to lose its halogens and organic ligands before it joins the film. That can decide the outcome, so a lack of growth may be false. The precursor's carbon has no sink in the model's main runs, so any that stays shuts the face, and limits the growth by assumption. A lack of deposition by the precursor alone, or a window's upper end, is therefore no sign that it's stable. In the other limit, if its carbon can also become graphite with no barrier, which may be too easy, the precursor alone first goes on depositing at 525 °C in rev-vdW-DF2. Only bare C atoms and chains become graphite, so any other fragments can jam the face, and delay that by over 100 K."}, {"member": "TaBr5", "note": "None up to 923 K in rev-vdW-DF2, r²SCAN+rVV10, optB88-vdW and RPBE. On a nitride the model has only some of the states through which a real cycle may run, and the metal has to lose its halogens and organic ligands before it joins the film. That can decide the outcome, so a lack of growth may be false."}, {"member": "TaCl5", "note": "None up to 923 K in rev-vdW-DF2, r²SCAN+rVV10, optB88-vdW and RPBE. On a nitride the model has only some of the states through which a real cycle may run, and the metal has to lose its halogens and organic ligands before it joins the film. That can decide the outcome, so a lack of growth may be false."}, {"member": "TaCp(CO)4", "note": "No temperature can be given in rev-vdW-DF2, r²SCAN+rVV10, optB88-vdW and RPBE. On a nitride the model has only some of the states through which a real cycle may run, and the metal has to lose its halogens and organic ligands before it joins the film. That can decide the outcome, so a lack of growth may be false. As the precursor lands, a ligand already lets go of much of its hold on the metal, so its binding includes that, and its first barriers aren't those of the whole molecule. Whether a search finds such a form is partly chance, and can make similar precursors' binding differ by over 2 eV. The precursor's carbon has no sink in the model's main runs, so any that stays shuts the face, and limits the growth by assumption. A lack of deposition by the precursor alone, or a window's upper end, is therefore no sign that it's stable. In the other limit, if its carbon can also become graphite with no barrier, which may be too easy, the precursor alone first goes on depositing at 600 °C in rev-vdW-DF2. Only bare C atoms and chains become graphite, so any other fragments can jam the face, and delay that by over 100 K."}, {"member": "TaF5", "note": "None up to 923 K in rev-vdW-DF2, r²SCAN+rVV10, optB88-vdW and RPBE. On a nitride the model has only some of the states through which a real cycle may run, and the metal has to lose its halogens and organic ligands before it joins the film. That can decide the outcome, so a lack of growth may be false."}, {"member": "TaH3Cp2", "note": "No temperature can be given in rev-vdW-DF2, r²SCAN+rVV10, optB88-vdW and RPBE. On a nitride the model has only some of the states through which a real cycle may run, and the metal has to lose its halogens and organic ligands before it joins the film. That can decide the outcome, so a lack of growth may be false. As the precursor lands, a ligand already lets go of much of its hold on the metal, so its binding includes that, and its first barriers aren't those of the whole molecule. Whether a search finds such a form is partly chance, and can make similar precursors' binding differ by over 2 eV. The precursor's carbon has no sink in the model's main runs, so any that stays shuts the face, and limits the growth by assumption. A lack of deposition by the precursor alone, or a window's upper end, is therefore no sign that it's stable. In the other limit, if its carbon can also become graphite with no barrier, which may be too easy, the precursor alone first goes on depositing at 650 °C in rev-vdW-DF2. Only bare C atoms and chains become graphite, so any other fragments can jam the face, and delay that by over 100 K."}, {"member": "TaI5", "note": "None up to 923 K in rev-vdW-DF2, r²SCAN+rVV10, optB88-vdW and RPBE. On a nitride the model has only some of the states through which a real cycle may run, and the metal has to lose its halogens and organic ligands before it joins the film. That can decide the outcome, so a lack of growth may be false. TaI4 leaves as fast as its vapour pressure in the model allows at 150 °C in rev-vdW-DF2; 200 to 225 °C in optB88-vdW. That rate is an upper bound, and the pressure can be several powers of ten off, so any etching, onset or end of growth there is unsure. In rev-vdW-DF2 TaI5's dose is over 10,000 times its vapour pressure at 50 °C, so it would probably just condense there. The model doesn't let it, so any growth there may be false."}]}, {"quantity": "the lowest temperature at which one dose of the precursor by itself leaves a C atom a nm² in broken ligands, in K", "methods_and_checks": ["Our own mean-field simulations of thermal ALD on one face of the film, every 25 °C from 50 to 650 °C, with rate constants from plane-wave DFT: rev-vdW-DF2's structures and vibrations, and each functional's single points. Doses are 10 Pa of the precursor for 2 s and 100 Pa of each co-reactant for 10 s. optB88-vdW is close kin to rev-vdW-DF2, and RPBE has no dispersion, which can give a molecule a false barrier to landing. The model has only the film's own surface and buries free carbon only where a quantity says so, so it can miss the decomposition that ends a real window. It assumes that by-products never return, so that an uphill cycle can run, that a dose of Si or B limits itself, and that just one layer of a compound film can react in a cycle, and mixes freely. It also assumes that H and a co-reactant's own species don't crowd the precursor's, though in DFT's layers they do. Many windows rest on that, so a note gives rev-vdW-DF2's value with shared crowding where it differs. Each cycle has its own list of steps, whose choice can change a carbon-bearing precursor's growth hundreds of times, and decide whether there is any. A full layer can jam, since a step's products need their whole size in it, which can give a false lack of growth. Growth can be very sensitive to those sizes: making one residue 7% smaller cut one cycle's a hundredfold, and giving fragments that differ only in H their own sizes, in place of one, moved some onsets by over 200 K, in several functionals alike. Growth counts as the film's where it's near its composition, the precursor doesn't go on depositing with its residues, and no one foreign solid stays favoured, with over one atom a nm² of its foreign elements on the face, through all the doses (in unlimited growth, the precursor's) of the last cycle, or of most of the last ones where they swing. One usually is after some dose, so a real film may be impure. Growth doesn't count as self-limited where a longer dose of the precursor, or of a co-reactant with Al or Zn, was found to raise the deposit steeply, to several layers. All four functionals put every checked deposition from a halide, a carbonyl or RuO4 too far uphill, by about half of its enthalpy's mean size, so a lack of growth, or etching, may be false even where they agree. This model missed our pass mark against published processes (70% of each outcome right, and temperatures within 50 K, better than guessing their median and 75% in order). So did an earlier version, whose cases guided its changes. It ran at its own doses, on flat faces, and is fitted to no case, but wasn't built blind to any. Growth counted, self-limited or not, at any temperature that the paper tried, unless one foreign solid stayed favoured. The figures are rev-vdW-DF2's. Its new cases are too few for a pass. Of 6 processes that grew the metal, it grew it in 3, but all of those are just old cases with one more dose. In 6 that grew an oxide or a nitride, it grew no metal, but nothing else either. For 7 precursors, its temperatures of decomposition were a mean 219 K from the published ones (42% of the absolute temperature; +162 K with its sign), or 120 K (23%; +40 K) if their carbon can become graphite, against 85 K for guessing their median. Many of the published ones are only upper bounds, and one is disputed. On the old cases, which are no test of the changes, it grew the metal in 19 of the 24 that did (RPBE in 4, and rev-vdW-DF2 in 2 if every adsorbate crowds every other), and wrongly in 3 of the 11 that didn't. It was off by 78 K (16%; +58 K) in 18 lowest reported temperatures of growth, against 47 K for guessing, and by 267 K (50%; +255 K) in 8 of decomposition, or 126 K (24%; +37 K) with graphite, against 86 K. Temperatures outside 50 to 650 °C count as those ends, and without graphite 9 of the 15 precursors didn't decompose below 650 °C. Most of the processes that grew the metal burn the ligands of Ru, Rh or Ir, and none confirms the model's growth from a chloride, or of a silicide or an aluminide. The model also missed our pass mark on published processes for Co, Cu, Ni, Pt, W and four nitrides, with no silicide or aluminide among them. They were listed beforehand, but the model was then changed after runs on closely related cycles, and a few weren't calculated. In rev-vdW-DF2 it grew the metal in 13 of 15 that did (7 if every adsorbate crowds every other, and 4 in RPBE), though two of those were only a Cu precursor's own decomposition. The count stayed at 13 until more of nitrogen's steps were added, which made it 14, but that came after these results had been seen, so the gain is no test. It grew the metal in just 2 of 12 more that had been set aside as poorer tests. It grew a conducting nitride in 2 of 10 that did, and only from 450 °C. Of 28 that gave an oxide, another nitride or nothing, it wrongly grew the conductor in 11 (4 with that crowding), and nothing in 14. With O₂ or O₃ as the only co-reactant, all 12 processes of Co, Cu, Ni and W really gave oxides, but it gave the metal in 7. It was off by a mean 122 K (23% of the absolute temperature; +89 K with its sign) in 11 lowest reported temperatures of growth, most of all on the nitrides, against 79 K for guessing their median. In 11 temperatures of decomposition, many only bounds and none on Cu or Ni, it was off by 264 K (51%; +264 K), or 135 K (26%; +84 K) with graphite, against 66 K. Those figures count as 650 °C the 2 that didn't grow below that, and the 7 that didn't decompose (1 with graphite)."], "members": [{"member": "Ta((CH3)3CN)(N(CH3)2)3", "note": "Perhaps lower in rev-vdW-DF2, r²SCAN+rVV10 and optB88-vdW. On a nitride the model has only some of the states through which a real cycle may run, and the metal has to lose its halogens and organic ligands before it joins the film. That can decide the outcome, so a lack of growth may be false. The precursor's carbon has no sink in the model's main runs, so any that stays shuts the face, and limits the growth by assumption. A lack of deposition by the precursor alone, or a window's upper end, is therefore no sign that it's stable. In the other limit, if its carbon can also become graphite with no barrier, which may be too easy, the precursor alone first goes on depositing at 275 °C in rev-vdW-DF2. Only bare C atoms and chains become graphite, so any other fragments can jam the face, and delay that by over 100 K.", "rev-vdW-DF2": 323.0, "r²SCAN+rVV10": 323.0, "optB88-vdW": 323.0, "RPBE": 348.0}, {"member": "Ta(CH3)3Cl2", "note": "Perhaps lower in rev-vdW-DF2, r²SCAN+rVV10, optB88-vdW and RPBE. On a nitride the model has only some of the states through which a real cycle may run, and the metal has to lose its halogens and organic ligands before it joins the film. That can decide the outcome, so a lack of growth may be false. Any metal from the precursor by itself grows at this compound face's rates, though it would soon cover the face, so such growth may be false. The precursor's carbon has no sink in the model's main runs, so any that stays shuts the face, and limits the growth by assumption. A lack of deposition by the precursor alone, or a window's upper end, is therefore no sign that it's stable. In the other limit, if its carbon can also become graphite with no barrier, which may be too easy, the precursor alone first goes on depositing at 300 °C in rev-vdW-DF2. Only bare C atoms and chains become graphite, so any other fragments can jam the face, and delay that by over 100 K.", "rev-vdW-DF2": 323.0, "r²SCAN+rVV10": 323.0, "optB88-vdW": 323.0, "RPBE": 323.0}, {"member": "Ta(CH3O)5", "note": "With shared crowding, 548 K. On a nitride the model has only some of the states through which a real cycle may run, and the metal has to lose its halogens and organic ligands before it joins the film. That can decide the outcome, so a lack of growth may be false. Any metal from the precursor by itself grows at this compound face's rates, though it would soon cover the face, so such growth may be false. The precursor's carbon has no sink in the model's main runs, so any that stays shuts the face, and limits the growth by assumption. A lack of deposition by the precursor alone, or a window's upper end, is therefore no sign that it's stable. In the other limit, if its carbon can also become graphite with no barrier, which may be too easy, the precursor alone first goes on depositing at 250 °C in rev-vdW-DF2. Only bare C atoms and chains become graphite, so any other fragments can jam the face, and delay that by over 100 K.", "rev-vdW-DF2": 423.0, "r²SCAN+rVV10": 423.0, "optB88-vdW": 423.0, "RPBE": 423.0}, {"member": "Ta(N(CH3)2)5", "note": "None up to 923 K in RPBE. Perhaps lower in rev-vdW-DF2, r²SCAN+rVV10 and optB88-vdW. On a nitride the model has only some of the states through which a real cycle may run, and the metal has to lose its halogens and organic ligands before it joins the film. That can decide the outcome, so a lack of growth may be false. The precursor's carbon has no sink in the model's main runs, so any that stays shuts the face, and limits the growth by assumption. A lack of deposition by the precursor alone, or a window's upper end, is therefore no sign that it's stable. In the other limit, if its carbon can also become graphite with no barrier, which may be too easy, the precursor alone first goes on depositing at 525 °C in rev-vdW-DF2. Only bare C atoms and chains become graphite, so any other fragments can jam the face, and delay that by over 100 K.", "rev-vdW-DF2": 323.0, "r²SCAN+rVV10": 323.0, "optB88-vdW": 323.0}, {"member": "TaCp(CO)4", "note": "With shared crowding, 448 K. On a nitride the model has only some of the states through which a real cycle may run, and the metal has to lose its halogens and organic ligands before it joins the film. That can decide the outcome, so a lack of growth may be false. As the precursor lands, a ligand already lets go of much of its hold on the metal, so its binding includes that, and its first barriers aren't those of the whole molecule. Whether a search finds such a form is partly chance, and can make similar precursors' binding differ by over 2 eV. The precursor's carbon has no sink in the model's main runs, so any that stays shuts the face, and limits the growth by assumption. A lack of deposition by the precursor alone, or a window's upper end, is therefore no sign that it's stable. In the other limit, if its carbon can also become graphite with no barrier, which may be too easy, the precursor alone first goes on depositing at 600 °C in rev-vdW-DF2. Only bare C atoms and chains become graphite, so any other fragments can jam the face, and delay that by over 100 K.", "rev-vdW-DF2": 423.0, "r²SCAN+rVV10": 423.0, "optB88-vdW": 423.0, "RPBE": 473.0}, {"member": "TaH3Cp2", "note": "Perhaps lower in rev-vdW-DF2, r²SCAN+rVV10, optB88-vdW and RPBE. On a nitride the model has only some of the states through which a real cycle may run, and the metal has to lose its halogens and organic ligands before it joins the film. That can decide the outcome, so a lack of growth may be false. As the precursor lands, a ligand already lets go of much of its hold on the metal, so its binding includes that, and its first barriers aren't those of the whole molecule. Whether a search finds such a form is partly chance, and can make similar precursors' binding differ by over 2 eV. The precursor's carbon has no sink in the model's main runs, so any that stays shuts the face, and limits the growth by assumption. A lack of deposition by the precursor alone, or a window's upper end, is therefore no sign that it's stable. In the other limit, if its carbon can also become graphite with no barrier, which may be too easy, the precursor alone first goes on depositing at 650 °C in rev-vdW-DF2. Only bare C atoms and chains become graphite, so any other fragments can jam the face, and delay that by over 100 K.", "rev-vdW-DF2": 323.0, "r²SCAN+rVV10": 323.0, "optB88-vdW": 323.0, "RPBE": 323.0}]}, {"quantity": "the lowest temperature at which the precursor by itself goes on depositing if its carbon can also become graphite with no barrier, in K", "methods_and_checks": ["Our own mean-field simulations of thermal ALD on one face of the film, every 25 °C from 50 to 650 °C, with rate constants from plane-wave DFT: rev-vdW-DF2's structures and vibrations, and each functional's single points. Doses are 10 Pa of the precursor for 2 s and 100 Pa of each co-reactant for 10 s. optB88-vdW is close kin to rev-vdW-DF2, and RPBE has no dispersion, which can give a molecule a false barrier to landing. The model has only the film's own surface and buries free carbon only where a quantity says so, so it can miss the decomposition that ends a real window. It assumes that by-products never return, so that an uphill cycle can run, that a dose of Si or B limits itself, and that just one layer of a compound film can react in a cycle, and mixes freely. It also assumes that H and a co-reactant's own species don't crowd the precursor's, though in DFT's layers they do. Many windows rest on that, so a note gives rev-vdW-DF2's value with shared crowding where it differs. Each cycle has its own list of steps, whose choice can change a carbon-bearing precursor's growth hundreds of times, and decide whether there is any. A full layer can jam, since a step's products need their whole size in it, which can give a false lack of growth. Growth can be very sensitive to those sizes: making one residue 7% smaller cut one cycle's a hundredfold, and giving fragments that differ only in H their own sizes, in place of one, moved some onsets by over 200 K, in several functionals alike. Growth counts as the film's where it's near its composition, the precursor doesn't go on depositing with its residues, and no one foreign solid stays favoured, with over one atom a nm² of its foreign elements on the face, through all the doses (in unlimited growth, the precursor's) of the last cycle, or of most of the last ones where they swing. One usually is after some dose, so a real film may be impure. Growth doesn't count as self-limited where a longer dose of the precursor, or of a co-reactant with Al or Zn, was found to raise the deposit steeply, to several layers. All four functionals put every checked deposition from a halide, a carbonyl or RuO4 too far uphill, by about half of its enthalpy's mean size, so a lack of growth, or etching, may be false even where they agree. This model missed our pass mark against published processes (70% of each outcome right, and temperatures within 50 K, better than guessing their median and 75% in order). So did an earlier version, whose cases guided its changes. It ran at its own doses, on flat faces, and is fitted to no case, but wasn't built blind to any. Growth counted, self-limited or not, at any temperature that the paper tried, unless one foreign solid stayed favoured. The figures are rev-vdW-DF2's. Its new cases are too few for a pass. Of 6 processes that grew the metal, it grew it in 3, but all of those are just old cases with one more dose. In 6 that grew an oxide or a nitride, it grew no metal, but nothing else either. For 7 precursors, its temperatures of decomposition were a mean 219 K from the published ones (42% of the absolute temperature; +162 K with its sign), or 120 K (23%; +40 K) if their carbon can become graphite, against 85 K for guessing their median. Many of the published ones are only upper bounds, and one is disputed. On the old cases, which are no test of the changes, it grew the metal in 19 of the 24 that did (RPBE in 4, and rev-vdW-DF2 in 2 if every adsorbate crowds every other), and wrongly in 3 of the 11 that didn't. It was off by 78 K (16%; +58 K) in 18 lowest reported temperatures of growth, against 47 K for guessing, and by 267 K (50%; +255 K) in 8 of decomposition, or 126 K (24%; +37 K) with graphite, against 86 K. Temperatures outside 50 to 650 °C count as those ends, and without graphite 9 of the 15 precursors didn't decompose below 650 °C. Most of the processes that grew the metal burn the ligands of Ru, Rh or Ir, and none confirms the model's growth from a chloride, or of a silicide or an aluminide. The model also missed our pass mark on published processes for Co, Cu, Ni, Pt, W and four nitrides, with no silicide or aluminide among them. They were listed beforehand, but the model was then changed after runs on closely related cycles, and a few weren't calculated. In rev-vdW-DF2 it grew the metal in 13 of 15 that did (7 if every adsorbate crowds every other, and 4 in RPBE), though two of those were only a Cu precursor's own decomposition. The count stayed at 13 until more of nitrogen's steps were added, which made it 14, but that came after these results had been seen, so the gain is no test. It grew the metal in just 2 of 12 more that had been set aside as poorer tests. It grew a conducting nitride in 2 of 10 that did, and only from 450 °C. Of 28 that gave an oxide, another nitride or nothing, it wrongly grew the conductor in 11 (4 with that crowding), and nothing in 14. With O₂ or O₃ as the only co-reactant, all 12 processes of Co, Cu, Ni and W really gave oxides, but it gave the metal in 7. It was off by a mean 122 K (23% of the absolute temperature; +89 K with its sign) in 11 lowest reported temperatures of growth, most of all on the nitrides, against 79 K for guessing their median. In 11 temperatures of decomposition, many only bounds and none on Cu or Ni, it was off by 264 K (51%; +264 K), or 135 K (26%; +84 K) with graphite, against 66 K. Those figures count as 650 °C the 2 that didn't grow below that, and the 7 that didn't decompose (1 with graphite)."], "members": [{"member": "Ta((CH3)3CN)(N(CH3)2)3", "note": "On a nitride the model has only some of the states through which a real cycle may run, and the metal has to lose its halogens and organic ligands before it joins the film. That can decide the outcome, so a lack of growth may be false. The precursor's carbon has no sink in the model's main runs, so any that stays shuts the face, and limits the growth by assumption. A lack of deposition by the precursor alone, or a window's upper end, is therefore no sign that it's stable. In the other limit, if its carbon can also become graphite with no barrier, which may be too easy, the precursor alone first goes on depositing at 275 °C in rev-vdW-DF2. Only bare C atoms and chains become graphite, so any other fragments can jam the face, and delay that by over 100 K.", "rev-vdW-DF2": 548.0, "r²SCAN+rVV10": 598.0, "optB88-vdW": 523.0, "RPBE": 848.0}, {"member": "Ta(CH3)3Cl2", "note": "On a nitride the model has only some of the states through which a real cycle may run, and the metal has to lose its halogens and organic ligands before it joins the film. That can decide the outcome, so a lack of growth may be false. Any metal from the precursor by itself grows at this compound face's rates, though it would soon cover the face, so such growth may be false. The precursor's carbon has no sink in the model's main runs, so any that stays shuts the face, and limits the growth by assumption. A lack of deposition by the precursor alone, or a window's upper end, is therefore no sign that it's stable. In the other limit, if its carbon can also become graphite with no barrier, which may be too easy, the precursor alone first goes on depositing at 300 °C in rev-vdW-DF2. Only bare C atoms and chains become graphite, so any other fragments can jam the face, and delay that by over 100 K.", "rev-vdW-DF2": 573.0, "r²SCAN+rVV10": 623.0, "optB88-vdW": 548.0, "RPBE": 723.0}, {"member": "Ta(CH3O)5", "note": "With shared crowding, 573 K. On a nitride the model has only some of the states through which a real cycle may run, and the metal has to lose its halogens and organic ligands before it joins the film. That can decide the outcome, so a lack of growth may be false. Any metal from the precursor by itself grows at this compound face's rates, though it would soon cover the face, so such growth may be false. The precursor's carbon has no sink in the model's main runs, so any that stays shuts the face, and limits the growth by assumption. A lack of deposition by the precursor alone, or a window's upper end, is therefore no sign that it's stable. In the other limit, if its carbon can also become graphite with no barrier, which may be too easy, the precursor alone first goes on depositing at 250 °C in rev-vdW-DF2. Only bare C atoms and chains become graphite, so any other fragments can jam the face, and delay that by over 100 K.", "rev-vdW-DF2": 523.0, "r²SCAN+rVV10": 548.0, "optB88-vdW": 523.0, "RPBE": 523.0}, {"member": "Ta(N(CH3)2)5", "note": "No temperature can be given in RPBE. With shared crowding, 848 K. On a nitride the model has only some of the states through which a real cycle may run, and the metal has to lose its halogens and organic ligands before it joins the film. That can decide the outcome, so a lack of growth may be false. The precursor's carbon has no sink in the model's main runs, so any that stays shuts the face, and limits the growth by assumption. A lack of deposition by the precursor alone, or a window's upper end, is therefore no sign that it's stable. In the other limit, if its carbon can also become graphite with no barrier, which may be too easy, the precursor alone first goes on depositing at 525 °C in rev-vdW-DF2. Only bare C atoms and chains become graphite, so any other fragments can jam the face, and delay that by over 100 K.", "rev-vdW-DF2": 798.0, "r²SCAN+rVV10": 823.0, "optB88-vdW": 773.0}, {"member": "TaCp(CO)4", "note": "No temperature can be given in r²SCAN+rVV10. On a nitride the model has only some of the states through which a real cycle may run, and the metal has to lose its halogens and organic ligands before it joins the film. That can decide the outcome, so a lack of growth may be false. As the precursor lands, a ligand already lets go of much of its hold on the metal, so its binding includes that, and its first barriers aren't those of the whole molecule. Whether a search finds such a form is partly chance, and can make similar precursors' binding differ by over 2 eV. The precursor's carbon has no sink in the model's main runs, so any that stays shuts the face, and limits the growth by assumption. A lack of deposition by the precursor alone, or a window's upper end, is therefore no sign that it's stable. In the other limit, if its carbon can also become graphite with no barrier, which may be too easy, the precursor alone first goes on depositing at 600 °C in rev-vdW-DF2. Only bare C atoms and chains become graphite, so any other fragments can jam the face, and delay that by over 100 K.", "rev-vdW-DF2": 873.0, "optB88-vdW": 923.0, "RPBE": 848.0}, {"member": "TaH3Cp2", "note": "No temperature can be given in r²SCAN+rVV10 and optB88-vdW. On a nitride the model has only some of the states through which a real cycle may run, and the metal has to lose its halogens and organic ligands before it joins the film. That can decide the outcome, so a lack of growth may be false. As the precursor lands, a ligand already lets go of much of its hold on the metal, so its binding includes that, and its first barriers aren't those of the whole molecule. Whether a search finds such a form is partly chance, and can make similar precursors' binding differ by over 2 eV. The precursor's carbon has no sink in the model's main runs, so any that stays shuts the face, and limits the growth by assumption. A lack of deposition by the precursor alone, or a window's upper end, is therefore no sign that it's stable. In the other limit, if its carbon can also become graphite with no barrier, which may be too easy, the precursor alone first goes on depositing at 650 °C in rev-vdW-DF2. Only bare C atoms and chains become graphite, so any other fragments can jam the face, and delay that by over 100 K.", "rev-vdW-DF2": 923.0, "RPBE": 823.0}]}, {"quantity": "the width of the film's window of self-limited growth up to 400 °C, in K (25 for each temperature in it)"}]}